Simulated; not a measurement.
{"formula": "RaHg5", "space_group": "P6/mmm", "property": "plasma frequency and Fermi velocity", "method": {"name": "r²SCAN", "program": "The DFT code and BoltzTraP2 26.3.1", "known_error": "In our tests on 28 metals, its plasma frequencies missed the measured ones by 13% in the median and were mostly too high, most of all in the magnets Fe and FeSn, at 1.7 and 2.6 times the measured."}, "notes": ["The sums over the Fermi surface are at 300 K, without spin–orbit coupling. The plasma frequency is Drude's, unscreened. All electrons are taken to have one mean free path λ, which isn't calculated. Correlations that make electrons heavier are left out.", "The remaining notes are on the crystal's structure and ground state.", "Nearly all the compounds of Ra from which the hull is built are copies of like elements' compounds, so a missing competing phase is likelier than usual."], "caution": "Some of these results are doubtful; see the notes after them.", "values": {"plasma_frequency_eV": 4.39, "rms_fermi_velocity_1e5_m_per_s": 7.65, "resistivity_times_mean_free_path_1e-16_ohm_m2": 21.3, "lowest_plasma_frequency_eV": 3.45, "highest_plasma_frequency_eV": 4.79, "resistivity_times_mean_free_path_along_best_axis_1e-16_ohm_m2": 18.9, "resistivity_times_mean_free_path_along_worst_axis_1e-16_ohm_m2": 28.3}, "structure": {"cell": {"a": 5.354, "c": 7.208}, "sites": [["Ra", "1a", 0, 0, 0], ["Hg", "1b", 0, 0, 0.5], ["Hg", "4h", "1/3", "2/3", 0.2829]], "relaxed_in": "r²SCAN", "starting_structure": "a guess, made by putting other elements into another crystal's structure, with its cell estimated from like compounds, by learned potentials and a fit to DFT's volumes"}, "ground_state": {"method": "r²SCAN", "program": "dft", "energy_above_hull_meV_per_atom": 5, "magnetic_order": "none"}, "notes_on_the_results": {"notes": ["The plasma frequency is 4.79 eV in the ab plane and 3.45 along c, with a root mean square of 4.39. On their own k-mesh, these sums have 0.38 states per eV and atom at the Fermi level.", "The resistivity times λ is 18.9 × 10⁻¹⁶ Ω m² in the ab plane and 28.3 along c, with a harmonic mean of 21.3.", "A check of the slopes at some points suggests that the interpolation makes the plasma frequency about 4% too low.", "The remaining notes are on the crystal's structure and ground state.", "The crystal's relaxation began in space group C2/m with 6 atoms in the primitive cell, and ended within 0.03 Å of the higher symmetry of space group P6/mmm."]}, "run_times": {"this_property": ["r²SCAN single point with band energies (6 atoms, 240 k-points, bands at 117 k-points): 22 s on 4 vCPUs (AMD EPYC).", "r²SCAN single point with band energies, 23 runs (6 atoms, 240 k-points): from 11 s (bands at 320 k-points) to 36 s (bands at 1,511 k-points) on 16 vCPUs (AMD EPYC), summing to 9.7 min.", "BoltzTraP2, band interpolation and Boltzmann transport, 4 runs (6 atoms, 4 bands): from 8 s (117 irreducible k-points) to 28 s (2,257 irreducible k-points) on 4 vCPUs (Intel Xeon), summing to 62 s.", "BoltzTraP2, band interpolation and Boltzmann transport, 2 runs (6 atoms, 4 bands): 1.9 min (6,564 irreducible k-points) and 10 min (13,595 irreducible k-points) on 32 vCPUs (Intel Xeon).", "Together these used 9.1 vCPU-hours."]}}